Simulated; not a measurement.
{"formula": "MgNi2Ge", "space_group": "P6_3/mmc", "property": "plasma frequency and Fermi velocity", "method": {"name": "r²SCAN", "program": "The DFT code and BoltzTraP2 26.3.1", "known_error": "In our tests on 28 metals, its plasma frequencies missed the measured ones by 13% in the median and were mostly too high, most of all in the magnets Fe and FeSn, at 1.7 and 2.6 times the measured."}, "notes": ["BoltzTraP2 interpolated the bands from 165 irreducible k-points. The sums over the Fermi surface are at 300 K, without spin–orbit coupling. The plasma frequency is Drude's, unscreened. All electrons are taken to have one mean free path λ, which isn't calculated. Correlations that make electrons heavier are left out."], "structure": {"cell": {"a": 3.973, "c": 8.04}, "sites": [["Mg", "2c", "1/3", "2/3", 0.25], ["Ni", "4f", "1/3", "2/3", 0.5748], ["Ge", "2a", 0, 0, 0]], "relaxed_in": "r²SCAN", "starting_structure": "a guess, made by putting other elements into another crystal's structure, and relaxing or resizing it with learned potentials"}, "values": {"plasma_frequency_eV": 5.81, "rms_fermi_velocity_1e5_m_per_s": 5.62, "resistivity_times_mean_free_path_1e-16_ohm_m2": 8.55, "lowest_plasma_frequency_eV": 4.62, "highest_plasma_frequency_eV": 6.31, "resistivity_times_mean_free_path_along_best_axis_1e-16_ohm_m2": 7.44, "resistivity_times_mean_free_path_along_worst_axis_1e-16_ohm_m2": 12.2}, "ground_state": {"method": "r²SCAN", "program": "dft", "energy_above_hull_meV_per_atom": 57, "magnetic_order": "none"}, "notes_on_the_results": {"notes": ["The plasma frequency is 6.31 eV in the ab plane and 4.62 along c, with a root mean square of 5.81. On their own k-mesh, these sums have 0.56 states per eV and atom at the Fermi level.", "The resistivity times λ is 7.44 × 10⁻¹⁶ Ω m² in the ab plane and 12.2 along c, with a harmonic mean of 8.55."]}, "run_times": {"this_property": ["r²SCAN single point with band energies, 2 runs (8 atoms, 500 k-points): 11 s (bands at 76 k-points) and 16 s (bands at 165 k-points) on 4 vCPUs (AMD EPYC).", "r²SCAN single point with band energies (8 atoms, 500 k-points, bands at 320 k-points): 10 s on 16 vCPUs (AMD EPYC).", "BoltzTraP2, band interpolation and Boltzmann transport, 2 runs (8 atoms, 6 bands): 8 s (165 irreducible k-points) and 9 s (76 irreducible k-points) on 4 vCPUs (AMD EPYC).", "Together these used 5.6 vCPU-minutes."]}}